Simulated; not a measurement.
{"material": "Fm-3m Xe(110) on Pn-3m Cu₂O(110)", "family": "junctions of semiconductors and insulators", "design": {"substrate": "Cu2O", "film": "Xe", "fit": 1}, "method": "One abrupt interface between two stoichiometric slabs in vacuum, at 0 K, with the film strained to the substrate. Indices are on the axes of each space group's standard setting. Each crystal was relaxed beforehand in r²SCAN+rVV10 in VASP. The learned potential PET-MAD ranked its faces and endings, and with D3 chose the arrangement, and but for magnetic metals and some other magnets set the film's thinning and inner displacements and each slab's far face, which DFT holds as they are. r²SCAN+rVV10 in our DFT code (PAW, 480 eV, dipole correction) relaxed up to 6 Å on each side of the interface, and the same atoms of each slab alone, for up to three pairs of endings. The values are those of the pair with the highest work of separation less the cost of its two cuts, which is the potential's less what the bare slabs gain in DFT. Band edges are those of the unstrained bulk crystals in HSE06, plus any spin–orbit shift from r²SCAN in VASP, lined up by the atoms' potentials in each slab's middle, and followed to the interface along any field there.", "check_against_measurements": {"summary": "The valence offsets were compared with published measurements on 103 pairs, whatever face was measured, and the conduction offsets on 40, many of them derived from measured gaps. They were 0.91 and 0.93 eV off (root mean square). Half of the valence offsets were within 0.38 eV, but 19 missed by over 1 eV, and the worst by 3.9 eV. Sorted afterwards, those with a face that is said to be made neutral by a partly filled plane, or with a warning of a field, did no better than predicting no change, and those with a gap of over 6 eV were about 1.2 eV off. The work and the dipole are unchecked. About a fifth of the library was added after this comparison: most of its magnets, ordered alloys and semimetals, every crystal of over 24 atoms, and those with Pr, Nd or a noble gas.", "properties": {"valence offset": {"bar": "missed, with a mean error in a change of 0.92 eV, against a bar of 0.35 and 1.76 for predicting no change", "least_change_taken_as_resolved": "0.95 eV"}, "conduction offset": {"bar": "missed, with a mean error in a change of 0.70 eV, against a bar of 0.35 and 1.42 for predicting no change", "least_change_taken_as_resolved": "0.95 eV"}}}, "known_limit": "Our DFT code often warns that a k-mesh, which is shifted off Γ, lacks the crystal's symmetry. For 107 bulk crystals with that warning, the HSE06 gaps were within 0.1 eV of VASP's. Its effect on the slabs is untested.", "warnings": ["Nothing tests how far the two crystals would react in time, or whether this interface could be grown. Other faces, endings or oxygen contents can give very different values."], "caution": "Some of these results are doubtful; see the notes after them.", "substrate": {"formula": "Cu2O", "space_group": "Pn-3m", "lattice_lengths_A": [4.24, 4.24, 4.24], "face": "(110)", "cells_in_the_ending": 1, "outer_planes_before_relaxing": "Cu, Cu₂O₂ at 1.5 Å, Cu₂ at 3.0 Å (the cut goes through a plane of Cu₂, and leaves it partly filled, with Cu)", "on_the_relaxed_bare_face": "each element's outermost atom lies at a depth of 0.0 Å for Cu and 0.6 Å for O", "hse06_gap_eV": 1.95, "r2scan_rvv10_gap_without_spin_orbit_coupling_eV": 0.79, "spin_orbit_coupling_included": true, "bare_ionisation_energy_eV": 5.05, "bare_electron_affinity_eV": 3.09}, "film": {"formula": "Xe", "space_group": "Fm-3m", "lattice_lengths_A": [6.121, 6.121, 6.121], "face": "(110)", "cells_in_the_ending": 1, "outer_planes_before_relaxing": "Xe, Xe at 2.2 Å", "note": "The lattice lengths are the unstrained crystal's, and the bare levels the strained film's.", "hse06_gap_eV": 6.97, "r2scan_rvv10_gap_without_spin_orbit_coupling_eV": 6.83, "spin_orbit_coupling_included": true, "bare_ionisation_energy_eV": 7.95, "bare_electron_affinity_eV": 0.98}, "fit": "1 cell of Xe(110) on 1 of Cu₂O(110), with [1-10] along [001], in 25.4 Å² and 57 atoms; the film is strained by −2.0% and −2.0% in the plane and +2.0% along its normal", "values": {"valence_offset_eV": -4.28, "conduction_offset_eV": 0.74, "work_of_separation_J_per_m2": 0.28, "shortest_distance_across_A": 2.67, "interface_dipole_eV": -1.38, "alignment": "straddling (type I), with the lower conduction edge in Cu₂O and the higher valence edge in Cu₂O"}, "standard_errors": {}, "definitions": {"valence_offset_eV": "The film's valence edge less the substrate's.", "conduction_offset_eV": "The film's conduction edge less the substrate's.", "work_of_separation_J_per_m2": "The energy to part the interface into two relaxed slabs, with the film still strained.", "shortest_distance_across_A": "The shortest distance between an atom of the substrate and one of the film.", "interface_dipole_eV": "How far joining raises the film's levels against the substrate's, from where a common vacuum level puts them."}, "search": ["the learned potential PET-MAD, with D3's dispersion, relaxed 32 placings, and has a work of separation of 0.22 J/m² for this one", "Cu₂O ends, before relaxing and in one cell of its face, in Cu, Cu₂O₂ at 1.5 Å, Cu₂ at 3.0 Å (the cut goes through a plane of Cu₂, and leaves it partly filled, with Cu)"], "other_endings": [], "bonding": "shortest distance across 2.67 Å (Xe–Cu, the film's atom first); contacts within 1.17 times their covalent radii and 0.7 Å of both atoms' shortest: Xe–Cu 3.9 per nm² at 2.67 Å", "structure": {"cell_A": [[4.24, 0.0, 0.0], [0.0, 5.996, 0.0], [0.0, 0.0, 56.0]], "symbols": "Cu Cu Cu O O Cu Cu Cu Cu O O Cu Cu Cu Cu O O Cu Cu Cu Cu O O Cu Cu Cu Cu O O Cu Cu Cu Cu O O Cu Cu Cu Cu O O Cu Cu Cu Cu O O Cu Xe Xe Xe Xe Xe Xe Xe Xe Xe", "substrate_atoms": 48, "positions_from_the_learned_potential_A": [[1.82, 3.0, 6.65], [3.36, 4.6, 7.47], [3.36, 1.41, 7.46], [0.05, 3.0, 7.3], [2.24, 0.0, 7.33], [1.14, 0.0, 8.78], [0.92, 3.0, 8.97], [3.24, 1.52, 10.32], [3.24, 4.49, 10.32], [0.05, 0.01, 10.28], [2.15, 3.0, 10.35], [1.06, 3.0, 11.8], [1.06, 0.0, 11.8], [3.18, 4.5, 13.3], [3.18, 1.5, 13.3], [0.0, 3.0, 13.3], [2.12, 0.0, 13.3], [1.06, 0.0, 14.8], [1.06, 3.0, 14.8], [3.18, 1.5, 16.3], [3.18, 4.5, 16.3], [0.0, 0.0, 16.3], [2.12, 3.0, 16.3], [1.06, 3.0, 17.8], [1.06, 0.0, 17.8], [3.18, 4.5, 19.3], [3.18, 1.5, 19.3], [0.0, 3.0, 19.3], [2.12, 0.0, 19.3], [1.06, 0.0, 20.8], [1.06, 3.0, 20.8], [3.18, 1.5, 22.3], [3.18, 4.5, 22.3], [0.0, 0.0, 22.3], [2.12, 3.0, 22.3], [1.06, 3.0, 23.79], [1.06, 0.0, 23.79], [3.22, 4.51, 25.27], [3.22, 1.49, 25.26], [0.03, 3.0, 25.3], [2.14, 0.01, 25.26], [0.95, 0.0, 26.66], [1.04, 3.0, 26.85], [3.17, 1.56, 28.1], [3.17, 4.44, 28.08], [4.16, 0.0, 28.21], [2.09, 3.0, 28.33], [1.57, 5.99, 29.13], [2.67, 5.8, 49.35], [0.52, 2.81, 47.02], [2.62, 5.81, 44.78], [0.52, 2.81, 42.51], [2.64, 5.81, 40.31], [0.52, 2.81, 38.1], [2.65, 5.82, 35.86], [0.55, 2.82, 33.61], [2.69, 5.83, 31.54]], "relaxed_positions_A": [[1.82, 3.0, 6.65], [3.36, 4.6, 7.47], [3.36, 1.41, 7.46], [0.05, 3.0, 7.3], [2.24, 0.0, 7.33], [1.14, 0.0, 8.78], [0.92, 3.0, 8.97], [3.24, 1.52, 10.32], [3.24, 4.49, 10.32], [0.05, 0.01, 10.28], [2.15, 3.0, 10.35], [1.06, 3.0, 11.8], [1.06, 0.0, 11.8], [3.18, 4.5, 13.3], [3.18, 1.5, 13.3], [0.0, 3.0, 13.3], [2.12, 0.0, 13.3], [1.06, 0.0, 14.8], [1.06, 3.0, 14.8], [3.18, 1.5, 16.3], [3.18, 4.5, 16.3], [0.0, 0.0, 16.3], [2.12, 3.0, 16.3], [1.06, 3.0, 17.8], [1.06, 0.0, 17.8], [3.18, 4.5, 19.3], [3.18, 1.5, 19.3], [0.0, 3.0, 19.3], [2.12, 0.0, 19.3], [1.06, 0.0, 20.8], [1.06, 3.0, 20.8], [3.18, 1.5, 22.3], [3.18, 4.5, 22.3], [0.0, 0.0, 22.3], [2.12, 3.0, 22.3], [1.06, 3.0, 23.79], [1.06, 0.0, 23.79], [3.21, 4.5, 25.27], [3.21, 1.5, 25.27], [0.04, 3.0, 25.31], [2.14, 0.0, 25.27], [0.93, 0.0, 26.66], [1.08, 3.0, 26.84], [3.17, 1.56, 28.12], [3.18, 4.43, 28.1], [4.16, -0.0, 28.23], [2.1, 3.0, 28.35], [1.59, 5.98, 29.1], [2.68, 5.81, 49.31], [0.53, 2.82, 46.99], [2.63, 5.82, 44.74], [0.52, 2.82, 42.48], [2.64, 5.82, 40.27], [0.52, 2.82, 38.06], [2.65, 5.82, 35.86], [0.54, 2.82, 33.62], [2.66, 5.82, 31.53]], "largest_force_eV_per_A": 0.02}, "notes_on_the_results": {"warnings": ["Cu₂O's bare levels, and so the dipole, are those of its partly filled plane, and may be far from a real surface's. So may the line-up, where the crystals hardly bond."]}, "run_times": ["structure search with the learned potential PET-MAD and D3 (57 atoms): 109 s on 16 vCPUs (Intel Xeon).", "r²SCAN+rVV10 potentials and edges of a bulk crystal in our DFT code, 2 runs (1 to 6 atoms): 4 to 6 s each on 16 vCPUs (AMD EPYC).", "HSE06 band edges of a bulk crystal in our DFT code, 2 runs (1 to 6 atoms): 6 to 9 s each on 16 vCPUs (AMD EPYC).", "r²SCAN+rVV10 relaxation of a slab in our DFT code, 3 runs (9 to 57 atoms): 24 to 106 s each on 16 vCPUs (AMD EPYC, Intel Xeon).", "r²SCAN+rVV10 single point of a slab in our DFT code, 3 runs (9 to 57 atoms): 5 to 86 s each on 16 vCPUs (AMD EPYC)."]}